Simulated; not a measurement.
{"property": "nucleation of a metal on a surface: a small cluster", "metal": "Rh", "atoms": 3, "substrate": "Si(100)-(2×1), with one F on each dimer atom", "series": ["Rh clusters on Si(100)-(2×1), with one F on each dimer atom, by the number of atoms", "Clusters of 3 atoms on Si(100)-(2×1), with one F on each dimer atom, by the metal", "Clusters of 3 Rh atoms, by the substrate"], "slab": "The slab was cut from the bulk crystal, with 7 atomic layers and an H-capped back. The lowest 2 layers and their H are held. Its cell has 80 atoms.", "method": "Plane-wave PAW DFT, with a dipole correction, a 2×2 k-mesh shifted off Γ and 0.03 eV of Gaussian smearing, from which the energies are extrapolated to none. r²SCAN+rVV10 (cutoff 570 eV) chose the structures. PBEsol (510 eV) and rev-vdW-DF2 (510 eV) relaxed those again wherever they give a value, with no wider search. All are on r²SCAN+rVV10's lattice. In the DFT code each final energy had a search for lower electronic states with collinear spins, which doesn't try every magnetic order. There is no spin–orbit, zero-point or thermal term, and no vibrations were calculated. The free atom is in each method's lowest state, which needn't be the real atom's.", "search": "The learned potentials PET-MAD-S v1.6.0 and PET-OMat-S v1.0.0 (with D3) and a third one relaxed 530 random, grown and altered starts, and any that split or came within 4.3 Å of its periodic image was dropped. r²SCAN+rVV10 at 450 eV on a 1×1 k-mesh shifted off Γ began to relax 8 of their low structures, and went on with 3, of which 2 had the full settings. A potential also chose some of the relaxations' steps, but every structure here ends on DFT's own forces (at most 0.06 eV/Å, or 0.08 in the other relaxed methods).", "definitions": "On the learned potentials most of this metal's clusters break bonds of this surface, so flat and heaped ones aren't compared. The energies are of the lowest structure that was met by relaxing clusters onto the surface, and include any reaction, so the binding against free atoms is only a lower bound. A positive binding is a gain.", "known_errors": "This method missed our own marks against measurements. In r²SCAN+rVV10, dimers' binding on metals had a median error of 47% (0.09 eV; always guessing the measured median gives 34%), too strong in 6 of 14, with the right sign in 10 of 11 changes over 0.1 eV. Lone atoms' binding, nearly all on metals, had a median error of 26% (0.53 eV; always guessing the measured median gives 15%), too strong in 21 of 26, with the right sign in 48 of 62 changes over 0.1 eV. Whether the flat cluster of six is the lower gave the observed wetting in 50 of 59 pairs, and wrongly said 'wets' in 9 and 'does not wet' in 0, while guessing that metals alone are wetted gets 50. No nitride, silica or passivated face was among these. A search of twice the effort from another seed, on 5 random pairs of this sort, ended over 0.1 eV lower for 3 of 10 structures and as much higher for 1 (by at most 0.6 eV, or 4% of that one's binding against free atoms).", "doubts": ["Some of these results are doubtful; see the notes after them."], "energies_eV": {"binding per atom, against lone adatoms": {"r²SCAN+rVV10": 0.4, "PBEsol": 0.3, "rev-vdW-DF2": 0.4}, "energy per atom over the bulk metal": {"r²SCAN+rVV10": 0.41, "PBEsol": 0.24, "rev-vdW-DF2": 0.48}, "binding per atom, against free atoms": {"r²SCAN+rVV10": 5.37, "PBEsol": 6.43, "rev-vdW-DF2": 5.63}}, "agreement_on_the_sign": {"binding per atom, against lone adatoms": "all 3 methods agree"}, "structures_in_r²SCAN+rVV10": {"surface_cell_ang": [[10.87, 0.0], [0.0, 10.87]], "lowest": {"shape": "planar", "distances_between_neighbours_ang": [2.73, 2.82], "each_atom's_nearest_in_the_slab_ang": ["Si 2.22, Si 2.24, Si 2.38, Si 2.42", "Si 2.34, Si 2.34, Si 2.36, Si 2.42, Si 2.45, Si 2.58", "Si 2.34, Si 2.38, Si 2.40, Si 2.43, Si 2.46, Si 2.48"], "heights_over_the_clean_slab's_highest_atom_but_H_ang": [-2.75, -1.83, -1.66], "slab_bonds_parted": {"Si–Si": 4}, "largest_move_of_a_slab_atom_but_H_ang": 1.39, "bader_charge_e": -3.15, "atoms'_Hirshfeld_moments_muB": [0.1, 0.1, 0.2], "moment_of_the_cell_muB": 1.0, "highest_filled_and_lowest_empty_level_on_the_mesh_from_the_vacuum_eV": [-6.39, -6.19], "binding_within_the_cluster_lifted_off_and_frozen_eV": 3.22, "binding_of_that_frozen_cluster_to_the_slab_eV": 12.9, "distance_to_its_periodic_image_ang": 7.0, "atoms_from_its_middle_ang": ["Rh 1.15 2.36 -0.67", "Rh 0.36 -0.19 0.25", "Rh -1.51 -2.17 0.42"], "nearest_slab_atoms_ang": ["Si -0.95 1.84 -0.18", "Si 1.77 1.40 1.26", "Si -3.21 -1.00 -0.67", "Si 1.04 -2.38 0.72", "Si -1.81 0.08 1.10", "Si 2.43 4.36 -0.53", "Si -0.16 -3.81 -0.69", "Si 1.26 0.31 -1.94", "Si -1.57 -2.27 -2.01", "Si -2.02 -4.57 0.67", "Si -3.88 -2.85 0.71", "Si 2.64 -1.09 -0.53", "Si 2.50 1.73 -3.35", "Si 3.81 3.15 -2.02", "Si -1.68 3.20 -1.93"]}}, "lone_adatom": {"binding_against_the_free_atom_eV": {"r²SCAN+rVV10": 4.98, "PBEsol": 6.14, "rev-vdW-DF2": 5.23}, "in_r²SCAN+rVV10": {"each_atom's_nearest_in_the_slab_ang": ["Si 2.30, Si 2.36, Si 2.36, Si 2.45, Si 2.45, Si 2.59"], "heights_over_the_clean_slab's_highest_atom_but_H_ang": [-2.87], "largest_move_of_a_slab_atom_but_H_ang": 0.25, "bader_charge_e": -0.87, "atoms'_Hirshfeld_moments_muB": [0.0], "moment_of_the_cell_muB": 0.0, "work_function_eV": 6.3}}, "free_atom's_unpaired_electrons": {"r²SCAN+rVV10": 3.0, "PBEsol": 3.0, "rev-vdW-DF2": 3.0, "HSE06+D3(BJ)": 3.0}, "bulk_metal_cohesive_energy_eV": {"r²SCAN+rVV10": 5.79, "PBEsol": 6.67, "rev-vdW-DF2": 6.11}, "clean_slab_in_r²SCAN+rVV10": {"band_edges_from_the_vacuum_on_a_2x2_mesh_through_Gamma_eV": [-6.68, -5.48]}, "other_runs": "Those of the lone adatom, the clean slab and the other references are in this pair's record of two atoms, and each smaller cluster's in its own.", "notes_on_the_results": {"doubts": ["The lone adatom lies 2.9 Å below the slab's highest atom but H, and so in the surface or a hollow of it.", "An atom of the lowest cluster of 2 lies 3.0 Å below the slab's highest atom but H, and so in the surface or a hollow of it.", "Under the lowest cluster, a slab atom over 4.5 Å away moved by 1.3 Å, so its energy may include a change of the surface itself.", "An atom of the lowest cluster lies 2.8 Å below the slab's highest atom but H, and so in the surface or a hollow of it.", "The cluster that the energies use lies wholly beneath the slab's top layer, so they say nothing of how the metal binds to this surface or wets it.", "On the learned potentials, bonds of the slab parted under 100% of the clusters of four that were let down on it. Such structures are many, so a lower one may well have been missed, for the lone adatom too."]}, "run_times": ["relaxations with a learned potential, and not DFT, 2 runs (83 atoms): 12 to 21 s each on one shared H100.", "search for a cluster's structures on the learned potential PET-MAD-S v1.6.0 (83 atoms): 1,227 s on 8 vCPUs (AMD EPYC).", "search for a cluster's structures on the learned potential PET-OMat-S v1.0.0 (83 atoms): 644 s on 8 vCPUs (Intel Xeon).", "r²SCAN+rVV10 points of a first look at a cluster, in the DFT code, 5 runs (83 atoms): 138 to 332 s each on 8 vCPUs (AMD EPYC 9755, Intel Xeon).", "r²SCAN+rVV10 points of a first look at a cluster (first steps chosen on PET-MAD-S v1.6.0, corrected to them), in the DFT code, 2 runs (83 atoms): 208 to 228 s each on 8 vCPUs (AMD EPYC 9755).", "r²SCAN+rVV10 points of a first look at a cluster (first steps chosen on PET-OMat-S v1.0.0, corrected to them), in the DFT code (83 atoms): 221 s on 8 vCPUs (AMD EPYC 9755).", "r²SCAN+rVV10 points that relax a cluster (first steps chosen on PET-OMat-S v1.0.0, corrected to them), in the DFT code (83 atoms): 311 s on 8 vCPUs (AMD EPYC 9755).", "r²SCAN+rVV10 points that relax a cluster, in the DFT code, 2 runs (83 atoms): 118 to 210 s each on 8 vCPUs (AMD EPYC 9755, Intel Xeon).", "r²SCAN+rVV10 points that relax a cluster, with the search for lower states, in the DFT code, 2 runs (83 atoms): 559 to 1,070 s each on 16 vCPUs (Intel Xeon, Intel Xeon 6975P-C).", "PBEsol points that relax a cluster, with the search for lower states, in the DFT code (83 atoms): 289 s on 16 vCPUs (Intel Xeon).", "rev-vdW-DF2 points that relax a cluster, with the search for lower states, in the DFT code (83 atoms): 197 s on 16 vCPUs (Intel Xeon).", "r²SCAN+rVV10 single points of a cluster lifted off its slab, with the search for lower states, in the DFT code (3 atoms): 1,988 s on 8 vCPUs (AMD EPYC 9755)."]}